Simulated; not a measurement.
{"property": "local vibrational modes of a defect", "host": "α-Al₂O₃", "formula": "Al2O3", "defect": "La on a site of Al paired with an interstitial H", "symbol": "La_Al–H_i", "charge": "+1", "space_group_of_the_host": "R-3c", "series": ["Local modes of an interstitial H paired with another defect, in α-Al₂O₃", "Local modes of La_Al–H_i in α-Al₂O₃, by charge", "Local modes of La_Al–H_i(+1) across hosts"], "method": "Every value is calculated by DFT, and not measured, in the plane-wave PAW program VASP 6.6.1, and is in the meta-GGA r²SCAN unless it's under another method's name. The cell has 80 sites, on the lattice of r²SCAN in our DFT code, with one mean-value k-point, a cutoff of 500 eV and the PAW files Al, H_GW, La_GW and O_GW_new. Its charge has a uniform background, and its forces no correction for that. Each run began with a rough one in PBEsol, from neutral atoms, whose mismatch in charge can set off a BRMIX warning there. The form and spin that it starts from were the lowest at this charge in HSE06, in a search of many sites, shapes and spins in our DFT code, on an earlier build, in which this charge is stable for some Fermi levels. That leaves out states whose carrier spreads into the host's bands. Such a search misses a lower form in about 4% of cases. r²SCAN relaxed that start, and moved the light atom (H#1) by ±0.02 Å along three axes. The other force constants began as the perfect supercell's in r²SCAN, with guessed springs for new bonds. Those that a local mode needs were then calculated, by further moves along it, until at least 95% of it lay along calculated moves. That analysis is by our own code. To compare methods, the screened hybrid HSE06 and the GGAs PBEsol and RPBE were each set to relax the defect in that cell, and to move it there along the highest of those modes, up to three (only the highest of a degenerate set), allowing for a small change in their shape. All keep that one lattice. Each method's own would change its values. A stretch's anharmonic levels solve Schrödinger's equation on r²SCAN's curve along that mode alone. That leaves out its coupling to bends, rotation and the neighbours' own motion, which matters most for H between two atoms or in a strong hydrogen bond. There is no dispersion term, spin–orbit coupling, temperature or zero-point expansion of the lattice.", "lab_check": "For modes of H, r²SCAN passed a check against 43 measured lines, mostly stretches, in Si, Ge, III–V and II–VI compounds and oxides. Taking the anharmonic fundamental where one is given, it was 3.3% off on average and 12% at worst, and its changes between defects in one host were 15% off, with the right sign in all 61 that were over 3%. Ten of those stretches have only a harmonic value, which was 5% too high on average. With the same anharmonic shifts, HSE06 was about 4% off (mostly too high), PBEsol 6% (mostly too low) and RPBE 3%. Over both H and heavier atoms, 45 isotope shifts were 4.6% off. Most of the measured lines were read in abstracts, reviews and tables, and no mode in a gap of the host's bands was among them.", "known_error": "In 95 defects in oxides, nitrides and other crystals with wide gaps, a cell of about twice this size changed local modes by 0.5% on average and 2.6% at most, but for one that relaxed otherwise. A 2×2×2 k-mesh changed those of about 120 defects by 0.2% on average and 3% at most. Harder PAW files at 950 eV changed 115 defects' modes by 0.5% on average and 7% at most. Moving every atom changed three defects' by at most 0.2%. A mode near a band's edge can count as local in one cell and not in another, and one can be missed if it's weakly localised, above all in a gap, or if it lies mostly on a displaced neighbour. Under 1,000 cm⁻¹ HSE06's values, which come from its forces, are now and then rough. ", "definitions": "A local mode here lies outside the perfect crystal's phonon bands (over 1% above their top, or in a gap and 2.5% clear of them), and has at least 30% of its kinetic energy on the light atoms and their neighbours. The defect's other atoms may have modes of their own, which are given apart, and only where they were calculated and lie over 2% above the bands. The point group is that of the atoms within about 3 Å of the defect, to 0.05 Å. Modes that it makes degenerate are given as one, at their mean, since the cell's shape and its k-points can split them, and can lower the point group too. Wavenumbers are harmonic unless they're called anharmonic, and are for each element's commonest isotope. Whether a mode shows in infrared absorption or Raman scattering isn't calculated. A light atom's force constants and own wavenumbers are with every other atom held, along its three principal axes, and aren't lines of a spectrum. Its quartiles are those of the wavenumbers among which its kinetic energy along that axis is shared once all atoms move. Inside the host's bands these are rough, since they rest mostly on the perfect crystal's force constants, and are no sharp lines. A small v is a vacancy.", "structure_in_r²SCAN": {"shape": "One H lies between the sites, with 1 O at 0.98 Å. One La lies 0.55 Å from a 6-fold site of Al, with 10 O at 2.12 to 3.04 Å. Those two atoms are 3.38 Å apart.", "point_group": "C1", "atoms_Å": {"H#1": "0.000 0.000 0.000", "O#2": "-0.166 0.581 0.777", "La#3": "-1.815 0.689 2.767", "O#4": "-1.063 -0.731 -1.224"}, "largest_force_left_eV/Å": 0.009}, "electrons_in_r²SCAN": {"net_spin_μB": 0, "least_gap_within_one_spin_at_the_k_point_eV": 6.85, "energies_of_other_net_spins_above_it_unrelaxed_eV": {"2 μB": 7.19}}, "top_of_the_host's_phonon_bands_in_r²SCAN": "877 cm⁻¹, from the force constants of a perfect cell of 190 sites. Those lack the long-range field of the longest longitudinal optical waves, which may lie higher, or in a gap. Without that field a gap among the optical bands can also close, and a mode in it then isn't listed.", "local_modes": [{"r²SCAN_wavenumber_cm⁻¹": 3368, "degeneracy": 1, "lies": "284% above the host's phonon bands", "motion": "It mainly stretches O#2–H#1.", "shares_of_its_kinetic_energy": {"H#1": 0.94, "O#2": 0.06}, "moves_for_a_longest_of_1": {"H#1": "0.21 -0.59 -0.78", "O#2": "-0.01 0.04 0.05"}, "changes_of_bonds_with_those_moves": {"H#1–O#2": 1.06}, "direction_of_H#1's_move": "39° from the c axis", "isotopes_in_r²SCAN": [{"change": "D in place of H at H#1", "wavenumber_cm⁻¹": 2448, "shift_cm⁻¹": -919.5, "ratio_of_H's_to_D's": 1.376}, {"change": "¹⁸O in place of ¹⁶O at O#2", "wavenumber_cm⁻¹": 3357, "shift_cm⁻¹": -10.2}], "anharmonic_in_r²SCAN": {"fundamental_cm⁻¹": "not given, as the stretch pulls on the neighbours too hard for one coordinate to describe it, which makes its harmonic value rough too", "change_in_O#2–H#1_in_Å_and_energy_in_eV": ["-0.261 2.865", "-0.131 0.478", "0.000 0.000", "0.131 0.246", "0.261 0.733", "0.392 1.251", "0.523 1.732"]}, "by_method_cm⁻¹": {"r²SCAN": 3368, "HSE06": 3462, "PBEsol": 3061, "RPBE": 3248}, "methods'_range_as_%_of_their_mean": 12.2}, {"r²SCAN_wavenumber_cm⁻¹": 1216, "degeneracy": 1, "lies": "39% above the host's phonon bands", "motion": "H#1 moves across its bond to O#2: a bend, or wag.", "shares_of_its_kinetic_energy": {"H#1": 0.93}, "moves_for_a_longest_of_1": {"H#1": "-0.44 0.66 -0.61"}, "direction_of_H#1's_move": "52° from the c axis", "isotopes_in_r²SCAN": [{"change": "D in place of H at H#1", "no_value": "It then mixes with other modes, or no longer counts as local."}], "by_method_cm⁻¹": {"r²SCAN": 1216, "HSE06": 1230, "PBEsol": 1217, "RPBE": 1195}, "methods'_range_as_%_of_their_mean": 2.9}], "light_atoms_in_r²SCAN": [{"atom": "H#1", "neighbours_Å": {"O#2": 0.984}, "nearest_N_O_or_F_that_it_faces": "O#4, at 1.78 Å from it and 2.56 Å from O#2, with an angle of 133° at the H", "principal_axes": [{"axis": "-0.21 0.59 0.78", "force_constant_eV/Å²": 39.7, "own_wavenumber_cm⁻¹": 3275, "quartiles_cm⁻¹": [3370, 3370, 3370]}, {"axis": "-0.44 0.66 -0.61", "force_constant_eV/Å²": 5.2, "own_wavenumber_cm⁻¹": 1185, "quartiles_cm⁻¹": [1220, 1220, 1220]}, {"axis": "0.88 0.47 -0.12", "force_constant_eV/Å²": 1.65, "own_wavenumber_cm⁻¹": 667, "quartiles_cm⁻¹": [410, 710, 840]}], "harmonic_zero_point_energy_saved_by_D_meV": 90}], "bonds_by_method_Å": {"H#1–O#2": {"r²SCAN": 0.984, "HSE06": 0.98, "PBEsol": 1.01, "RPBE": 0.993}, "H#1···O#4": {"r²SCAN": 1.779, "HSE06": 1.776, "PBEsol": 1.699, "RPBE": 1.767}}, "host_crystal": {"primitive_cell_Å": ["-4.7596 0.0000 0.0000", "2.3798 -4.1219 0.0000", "-2.3798 1.3740 4.3321"], "supercell_matrices": {"80 sites": [[-2, -2, 0], [-2, 0, 0], [0, 0, -2]]}}, "run_times": ["r²SCAN relaxation, force constants and local modes, in VASP, in the small cell (81 atoms): 1,902 s on 16 vCPUs (AMD EPYC).", "HSE06 relaxation and displacements, in VASP, in the small cell, begun again by direct minimisation as density mixing had failed (81 atoms): 8,168 s on 16 vCPUs (AMD EPYC).", "PBEsol relaxation and displacements, in VASP, in the small cell (81 atoms): 407 s on 16 vCPUs (AMD EPYC).", "RPBE relaxation and displacements, in VASP, in the small cell (81 atoms): 274 s on 16 vCPUs (AMD EPYC).", "r²SCAN single point at another spin, in VASP, in the small cell (81 atoms): 293 s on 16 vCPUs (AMD EPYC)."]}